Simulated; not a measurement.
{"material": "F-43m AlP(110) on Fm-3m GeTe(100)", "family": "junctions of semiconductors and insulators", "design": {"substrate": "GeTe Fm-3m", "film": "AlP", "fit": 1}, "method": "One abrupt interface between two stoichiometric slabs in vacuum, at 0 K, with the film strained to the substrate. Indices are on the axes of each space group's standard setting. Each crystal was relaxed beforehand in r²SCAN+rVV10 in VASP. The learned potential PET-MAD ranked its faces and endings, and with D3 chose the arrangement, and but for magnetic metals and some other magnets set the film's thinning and inner displacements and each slab's far face, which DFT holds as they are. r²SCAN+rVV10 in our DFT code (PAW, 480 eV, dipole correction) relaxed up to 6 Å on each side of the interface, and the same atoms of each slab alone, for up to three pairs of endings. The values are those of the pair with the highest work of separation less the cost of its two cuts, which is the potential's less what the bare slabs gain in DFT. Band edges are those of the unstrained bulk crystals in HSE06, plus any spin–orbit shift from r²SCAN in VASP, lined up by the atoms' potentials in each slab's middle, and followed to the interface along any field there.", "check_against_measurements": {"summary": "The valence offsets were compared with published measurements on 103 pairs, whatever face was measured, and the conduction offsets on 40, many of them derived from measured gaps. They were 0.91 and 0.93 eV off (root mean square). Half of the valence offsets were within 0.38 eV, but 19 missed by over 1 eV, and the worst by 3.9 eV. Sorted afterwards, those with a face that is said to be made neutral by a partly filled plane, or with a warning of a field, did no better than predicting no change, and those with a gap of over 6 eV were about 1.2 eV off. The work and the dipole are unchecked. About a fifth of the library was added after this comparison: most of its magnets, ordered alloys and semimetals, every crystal of over 24 atoms, and those with Pr, Nd or a noble gas.", "properties": {"valence offset": {"bar": "missed, with a mean error in a change of 0.92 eV, against a bar of 0.35 and 1.76 for predicting no change", "least_change_taken_as_resolved": "0.95 eV"}, "conduction offset": {"bar": "missed, with a mean error in a change of 0.70 eV, against a bar of 0.35 and 1.42 for predicting no change", "least_change_taken_as_resolved": "0.95 eV"}}}, "known_limit": "Our DFT code often warns that a k-mesh, which is shifted off Γ, lacks the crystal's symmetry. For 107 bulk crystals with that warning, the HSE06 gaps were within 0.1 eV of VASP's. Its effect on the slabs is untested.", "warnings": ["Spin–orbit coupling may close or invert GeTe's gap, which these edges don't allow for, so they may be out by a few tenths of an eV.", "Nothing tests how far the two crystals would react in time, or whether this interface could be grown. Other faces, endings or oxygen contents can give very different values."], "caution": "Some of these results are doubtful; see the notes after them.", "substrate": {"formula": "GeTe", "space_group": "Fm-3m", "lattice_lengths_A": [5.945, 5.945, 5.945], "face": "(100)", "cells_in_the_ending": 1, "outer_planes_before_relaxing": "GeTe, GeTe at 3.0 Å", "on_the_relaxed_bare_face": "each element's outermost atom lies at a depth of 0.0 Å for Te and 0.2 Å for Ge", "hse06_gap_eV": 0.28, "r2scan_rvv10_gap_without_spin_orbit_coupling_eV": 0.12, "spin_orbit_coupling_included": true, "bare_ionisation_energy_eV": 4.32, "bare_electron_affinity_eV": 4.04}, "film": {"formula": "AlP", "space_group": "F-43m", "lattice_lengths_A": [5.464, 5.464, 5.464], "face": "(110)", "cells_in_the_ending": 1, "outer_planes_before_relaxing": "AlP, AlP at 1.9 Å", "on_the_relaxed_bare_face": "each element's outermost atom lies at a depth of 0.0 Å for P and 0.6 Å for Al", "note": "The lattice lengths are the unstrained crystal's, and the bare levels the strained film's.", "hse06_gap_eV": 2.27, "r2scan_rvv10_gap_without_spin_orbit_coupling_eV": 1.86, "spin_orbit_coupling_included": false, "bare_ionisation_energy_eV": 6.3, "bare_electron_affinity_eV": 4.04}, "fit": "5 cells of AlP(110) on 6 of GeTe(100), with [1-11] along [01-3], in 106.0 Å² and 196 atoms; the film is strained by +3.2% and −2.7% in the plane and −0.6% along its normal", "values": {"valence_offset_eV": -1.98, "conduction_offset_eV": -0.0, "work_of_separation_J_per_m2": 0.62, "shortest_distance_across_A": 2.42, "interface_dipole_eV": -0.0, "alignment": "between types I and II, as the two conduction edges are nearly level"}, "standard_errors": {}, "definitions": {"valence_offset_eV": "The film's valence edge less the substrate's.", "conduction_offset_eV": "The film's conduction edge less the substrate's.", "work_of_separation_J_per_m2": "The energy to part the interface into two relaxed slabs, with the film still strained.", "shortest_distance_across_A": "The shortest distance between an atom of the substrate and one of the film.", "interface_dipole_eV": "How far joining raises the film's levels against the substrate's, from where a common vacuum level puts them."}, "search": ["the learned potential PET-MAD, with D3's dispersion, relaxed 32 placings, and has a work of separation of 0.61 J/m² for this one", "GeTe ends, before relaxing and in one cell of its face, in GeTe, GeTe at 3.0 Å", "AlP ends, before relaxing and in one cell of its face, in AlP, AlP at 1.9 Å"], "other_endings": [], "bonding": "shortest distance across 2.42 Å (P–Ge, the film's atom first); contacts within 1.17 times their covalent radii and 0.7 Å of both atoms' shortest: P–Ge 3.8 per nm² at 2.42–2.49 Å, Al–Ge 1.9 per nm² at 2.49–2.53 Å, P–Te 0.9 per nm² at 2.53 Å, Al–Te 2.8 per nm² at 2.67–2.76 Å", "structure": {"cell_A": [[4.204, 8.407, 0.0], [-8.407, 8.407, 0.0], [0.0, 0.0, 56.0]], "symbols": "Ge Te Ge Te Ge Te Ge Te Ge Te Ge Te Ge Te Ge Te Ge Te Ge Te Ge Te Ge Te Ge Te Ge Te Ge Te Ge Te Ge Te Ge Te Ge Te Ge Te Ge Te Ge Te Ge Te Ge Te Ge Te Ge Te Ge Te Ge Te Ge Te Ge Te Ge Te Ge Te Ge Te Ge Te Ge Te Ge Te Ge Te Ge Te Ge Te Ge Te Ge Te Ge Te Ge Te Ge Te Ge Te Ge Te Ge Te Ge Te Al P Al P Al P Al P Al P Al P Al P Al P Al P Al P Al P Al P Al P Al P Al P Al P Al P Al P Al P Al P Al P Al P Al P Al P Al P Al P Al P Al P Al P Al P Al P Al P Al P Al P Al P Al P Al P Al P Al P Al P Al P Al P Al P Al P Al P Al P Al P Al P Al P Al P", "substrate_atoms": 96, "positions_from_the_learned_potential_A": [[-2.1, 6.47, 7.56], [0.0, 12.49, 7.39], [-4.21, 4.3, 10.22], [-2.1, 6.2, 10.34], [-2.1, 6.31, 13.36], [-4.2, 4.2, 13.36], [-4.2, 4.2, 16.33], [-2.1, 6.31, 16.33], [-2.1, 6.31, 19.31], [-4.2, 4.2, 19.31], [-4.2, 4.2, 22.28], [-2.1, 6.31, 22.28], [-2.37, 6.3, 25.16], [0.01, 12.6, 25.19], [0.05, 12.3, 28.74], [-2.72, 6.67, 28.51], [-2.1, 10.68, 7.56], [-4.2, 8.29, 7.39], [-4.21, 8.5, 10.22], [-2.1, 10.41, 10.34], [-2.1, 10.51, 13.36], [-4.2, 8.41, 13.36], [-4.2, 8.41, 16.33], [-2.1, 10.51, 16.33], [-2.1, 10.51, 19.31], [-4.2, 8.41, 19.31], [-4.2, 8.41, 22.28], [-2.1, 10.51, 22.28], [-2.29, 10.46, 25.17], [-4.18, 8.41, 25.21], [-4.19, 9.64, 29.26], [-1.94, 10.49, 28.08], [-6.3, 6.47, 7.56], [-4.2, 12.49, 7.39], [-4.21, 12.7, 10.22], [-2.1, 14.61, 10.34], [-6.31, 6.31, 13.36], [-4.2, 12.61, 13.36], [-4.2, 12.61, 16.33], [-6.31, 6.31, 16.33], [-6.31, 6.31, 19.31], [-4.2, 12.61, 19.31], [-4.2, 12.61, 22.28], [-6.31, 6.31, 22.28], [-2.33, 14.69, 25.19], [-4.13, 12.58, 25.18], [-4.05, 13.6, 29.39], [-2.04, 14.54, 28.03], [-6.3, 10.68, 7.56], [-4.2, 16.69, 7.39], [-0.0, 0.09, 10.22], [-6.3, 10.41, 10.34], [-6.31, 10.51, 13.36], [0.0, 0.0, 13.36], [0.0, 0.0, 16.33], [-6.31, 10.51, 16.33], [-6.31, 10.51, 19.31], [0.0, 0.0, 19.31], [0.0, 0.0, 22.28], [-6.31, 10.51, 22.28], [-6.53, 10.52, 25.1], [-8.35, 8.41, 25.25], [-7.32, 8.65, 28.69], [-5.83, 11.8, 28.63], [2.1, 6.47, 7.56], [0.0, 4.08, 7.39], [-0.0, 4.3, 10.22], [2.1, 6.2, 10.34], [2.1, 6.31, 13.36], [0.0, 4.2, 13.36], [0.0, 4.2, 16.33], [2.1, 6.31, 16.33], [2.1, 6.31, 19.31], [0.0, 4.2, 19.31], [0.0, 4.2, 22.28], [2.1, 6.31, 22.28], [1.88, 6.27, 25.11], [0.04, 4.2, 25.24], [-0.53, 5.03, 29.08], [2.81, 7.24, 28.93], [-2.1, 2.27, 7.56], [0.0, 8.29, 7.39], [-0.0, 8.5, 10.22], [2.1, 10.41, 10.34], [-2.1, 2.1, 13.36], [0.0, 8.41, 13.36], [0.0, 8.41, 16.33], [-2.1, 2.1, 16.33], [-2.1, 2.1, 19.31], [0.0, 8.41, 19.31], [0.0, 8.41, 22.28], [-2.1, 2.1, 22.28], [1.88, 10.49, 25.11], [0.03, 8.39, 25.15], [-0.52, 8.31, 28.66], [-1.67, 2.5, 28.99], [-6.28, 7.53, 47.99], [-4.09, 7.34, 48.61], [-3.53, 6.22, 46.62], [-7.09, 9.14, 46.52], [-6.46, 7.89, 44.6], [-4.14, 7.44, 44.63], [-3.53, 6.21, 42.7], [-7.09, 9.14, 42.7], [-6.47, 7.89, 40.78], [-4.15, 7.46, 40.78], [-3.53, 6.21, 38.86], [-7.09, 9.14, 38.86], [-6.47, 7.89, 36.94], [-4.15, 7.46, 36.94], [-3.55, 6.22, 35.01], [-7.08, 9.14, 34.99], [-6.46, 7.89, 33.06], [-4.15, 7.43, 33.03], [-3.35, 6.16, 31.18], [-7.17, 9.11, 31.14], [-0.4, 4.17, 47.99], [1.8, 3.98, 48.61], [-6.05, 11.26, 46.62], [-1.21, 5.78, 46.52], [-0.58, 4.52, 44.6], [1.75, 4.08, 44.63], [-6.05, 11.26, 42.7], [-1.21, 5.78, 42.7], [-0.59, 4.53, 40.78], [1.73, 4.1, 40.78], [-6.05, 11.26, 38.86], [-1.21, 5.78, 38.86], [-0.59, 4.53, 36.94], [1.73, 4.1, 36.94], [-6.03, 11.25, 35.04], [-1.22, 5.83, 35.07], [-0.53, 4.54, 33.24], [1.76, 4.11, 33.11], [-6.04, 11.17, 31.28], [-1.07, 5.74, 31.36], [-2.92, 9.21, 47.99], [-0.73, 9.02, 48.61], [-0.16, 7.9, 46.62], [-3.73, 10.83, 46.52], [-3.1, 9.57, 44.6], [-0.78, 9.12, 44.63], [-0.17, 7.89, 42.7], [-3.73, 10.82, 42.7], [-3.11, 9.58, 40.78], [-0.79, 9.14, 40.78], [-0.17, 7.89, 38.86], [-3.73, 10.82, 38.86], [-3.11, 9.58, 36.94], [-0.79, 9.14, 36.94], [-0.15, 7.92, 35.04], [-3.72, 10.82, 35.05], [-3.07, 9.5, 33.21], [-0.76, 9.17, 33.12], [-0.26, 7.96, 31.16], [-3.75, 10.73, 31.38], [-5.44, 14.25, 47.99], [-3.25, 14.07, 48.61], [-2.69, 12.94, 46.62], [2.15, 7.46, 46.52], [2.79, 6.2, 44.6], [-3.3, 14.17, 44.63], [-2.69, 12.94, 42.7], [2.15, 7.46, 42.7], [2.78, 6.21, 40.78], [-3.31, 14.19, 40.78], [-2.69, 12.94, 38.86], [2.15, 7.46, 38.86], [2.78, 6.21, 36.94], [-3.31, 14.19, 36.94], [-2.68, 12.93, 35.07], [2.16, 7.47, 35.01], [2.8, 6.21, 33.11], [-3.31, 14.2, 33.18], [-2.75, 12.84, 31.38], [2.11, 7.67, 31.32], [0.44, 10.89, 47.99], [-1.57, 2.3, 48.61], [-1.01, 1.17, 46.62], [-0.37, 12.51, 46.52], [0.26, 11.25, 44.6], [-1.62, 2.4, 44.63], [-1.01, 1.17, 42.7], [-0.37, 12.5, 42.7], [0.25, 11.26, 40.78], [-1.63, 2.42, 40.78], [-1.01, 1.17, 38.86], [-0.37, 12.5, 38.86], [0.25, 11.26, 36.94], [-1.63, 2.42, 36.94], [-0.99, 1.17, 35.05], [-0.37, 12.51, 35.01], [0.23, 11.31, 33.06], [-1.66, 2.5, 33.21], [-1.02, 1.36, 31.3], [-0.43, 12.58, 31.13]], "relaxed_positions_A": [[-2.1, 6.47, 7.56], [0.0, 12.49, 7.39], [-4.21, 4.3, 10.22], [-2.1, 6.2, 10.34], [-2.1, 6.31, 13.36], [-4.2, 4.2, 13.36], [-4.2, 4.2, 16.33], [-2.1, 6.31, 16.33], [-2.1, 6.31, 19.31], [-4.2, 4.2, 19.31], [-4.2, 4.2, 22.28], [-2.1, 6.31, 22.28], [-2.33, 6.38, 25.1], [0.01, 12.58, 25.22], [0.03, 12.3, 28.77], [-2.79, 6.63, 28.56], [-2.1, 10.68, 7.56], [-4.2, 8.29, 7.39], [-4.21, 8.5, 10.22], [-2.1, 10.41, 10.34], [-2.1, 10.51, 13.36], [-4.2, 8.41, 13.36], [-4.2, 8.41, 16.33], [-2.1, 10.51, 16.33], [-2.1, 10.51, 19.31], [-4.2, 8.41, 19.31], [-4.2, 8.41, 22.28], [-2.1, 10.51, 22.28], [-2.29, 10.53, 25.14], [-4.23, 8.4, 25.23], [-4.16, 9.62, 29.28], [-1.95, 10.47, 28.08], [-6.3, 6.47, 7.56], [-4.2, 12.49, 7.39], [-4.21, 12.7, 10.22], [-2.1, 14.61, 10.34], [-6.31, 6.31, 13.36], [-4.2, 12.61, 13.36], [-4.2, 12.61, 16.33], [-6.31, 6.31, 16.33], [-6.31, 6.31, 19.31], [-4.2, 12.61, 19.31], [-4.2, 12.61, 22.28], [-6.31, 6.31, 22.28], [-2.32, 14.75, 25.15], [-4.19, 12.57, 25.21], [-4.06, 13.6, 29.42], [-2.03, 14.53, 28.08], [-6.3, 10.68, 7.56], [-4.2, 16.69, 7.39], [-0.0, 0.09, 10.22], [-6.3, 10.41, 10.34], [-6.31, 10.51, 13.36], [0.0, 0.0, 13.36], [0.0, 0.0, 16.33], [-6.31, 10.51, 16.33], [-6.31, 10.51, 19.31], [0.0, 0.0, 19.31], [0.0, 0.0, 22.28], [-6.31, 10.51, 22.28], [-6.52, 10.58, 25.08], [-8.41, 8.39, 25.29], [-7.27, 8.66, 28.72], [-5.86, 11.8, 28.66], [2.1, 6.47, 7.56], [0.0, 4.08, 7.39], [-0.0, 4.3, 10.22], [2.1, 6.2, 10.34], [2.1, 6.31, 13.36], [0.0, 4.2, 13.36], [0.0, 4.2, 16.33], [2.1, 6.31, 16.33], [2.1, 6.31, 19.31], [0.0, 4.2, 19.31], [0.0, 4.2, 22.28], [2.1, 6.31, 22.28], [1.89, 6.36, 25.08], [-0.01, 4.19, 25.25], [-0.55, 5.06, 29.07], [2.85, 7.27, 28.93], [-2.1, 2.27, 7.56], [0.0, 8.29, 7.39], [-0.0, 8.5, 10.22], [2.1, 10.41, 10.34], [-2.1, 2.1, 13.36], [0.0, 8.41, 13.36], [0.0, 8.41, 16.33], [-2.1, 2.1, 16.33], [-2.1, 2.1, 19.31], [0.0, 8.41, 19.31], [0.0, 8.41, 22.28], [-2.1, 2.1, 22.28], [1.92, 10.57, 25.08], [0.01, 8.38, 25.17], [-0.57, 8.27, 28.66], [-1.65, 2.5, 28.97], [-6.26, 7.54, 48.04], [-4.07, 7.35, 48.66], [-3.51, 6.23, 46.66], [-7.08, 9.15, 46.57], [-6.44, 7.89, 44.64], [-4.12, 7.45, 44.68], [-3.51, 6.22, 42.75], [-7.08, 9.15, 42.75], [-6.45, 7.9, 40.83], [-4.13, 7.47, 40.83], [-3.51, 6.22, 38.91], [-7.08, 9.15, 38.91], [-6.45, 7.9, 36.99], [-4.13, 7.47, 36.99], [-3.53, 6.22, 35.04], [-7.07, 9.14, 35.03], [-6.46, 7.89, 33.09], [-4.14, 7.42, 33.07], [-3.35, 6.13, 31.21], [-7.16, 9.11, 31.17], [-0.38, 4.17, 48.04], [1.81, 3.99, 48.66], [-6.03, 11.27, 46.66], [-1.19, 5.79, 46.57], [-0.56, 4.53, 44.64], [1.76, 4.09, 44.68], [-6.03, 11.27, 42.75], [-1.19, 5.79, 42.75], [-0.57, 4.54, 40.83], [1.75, 4.11, 40.83], [-6.03, 11.27, 38.91], [-1.19, 5.79, 38.91], [-0.57, 4.54, 36.99], [1.75, 4.11, 36.99], [-6.02, 11.26, 35.06], [-1.2, 5.82, 35.11], [-0.52, 4.55, 33.26], [1.77, 4.11, 33.13], [-6.03, 11.16, 31.3], [-1.06, 5.75, 31.37], [-2.9, 9.22, 48.04], [-0.71, 9.03, 48.66], [-0.15, 7.91, 46.66], [-3.71, 10.83, 46.57], [-3.08, 9.57, 44.64], [-0.76, 9.13, 44.68], [-0.15, 7.9, 42.75], [-3.71, 10.83, 42.75], [-3.09, 9.58, 40.83], [-0.77, 9.15, 40.83], [-0.15, 7.9, 38.91], [-3.71, 10.83, 38.91], [-3.09, 9.58, 36.99], [-0.77, 9.15, 36.99], [-0.13, 7.92, 35.07], [-3.71, 10.82, 35.09], [-3.07, 9.49, 33.24], [-0.75, 9.17, 33.17], [-0.3, 7.99, 31.16], [-3.74, 10.71, 31.4], [-5.42, 14.26, 48.04], [-3.23, 14.08, 48.66], [-2.67, 12.95, 46.66], [2.17, 7.47, 46.57], [2.8, 6.21, 44.64], [-3.28, 14.18, 44.68], [-2.67, 12.95, 42.75], [2.17, 7.47, 42.75], [2.79, 6.22, 40.83], [-3.29, 14.19, 40.83], [-2.67, 12.95, 38.91], [2.17, 7.47, 38.91], [2.79, 6.22, 36.99], [-3.29, 14.19, 36.99], [-2.67, 12.94, 35.1], [2.18, 7.46, 35.04], [2.8, 6.23, 33.11], [-3.31, 14.2, 33.21], [-2.74, 12.83, 31.4], [2.09, 7.67, 31.31], [0.46, 10.9, 48.04], [-1.55, 2.31, 48.66], [-0.99, 1.18, 46.66], [-0.35, 12.52, 46.57], [0.28, 11.26, 44.64], [-1.6, 2.4, 44.68], [-0.99, 1.18, 42.75], [-0.35, 12.51, 42.75], [0.27, 11.27, 40.83], [-1.61, 2.42, 40.83], [-0.99, 1.18, 38.91], [-0.35, 12.51, 38.91], [0.27, 11.27, 36.99], [-1.61, 2.42, 36.99], [-0.99, 1.17, 35.07], [-0.36, 12.51, 35.06], [0.24, 11.3, 33.1], [-1.65, 2.5, 33.23], [-1.02, 1.36, 31.3], [-0.42, 12.56, 31.17]], "largest_force_eV_per_A": 0.016}, "notes_on_the_results": {"warnings": ["The joined cell has rearranged, moving an atom of Ge in GeTe by 1.6 Å, and another search could end elsewhere."]}, "run_times": ["structure search with the learned potential PET-MAD and D3 (196 atoms): 337 s on 16 vCPUs (AMD EPYC).", "r²SCAN+rVV10 potentials and edges of a bulk crystal in our DFT code, 2 runs (2 atoms): 3 to 12 s each on 16 vCPUs (AMD EPYC).", "HSE06 band edges of a bulk crystal in our DFT code, 2 runs (2 atoms): 4 to 5 s each on 16 vCPUs (AMD EPYC).", "r²SCAN+rVV10 relaxation of a slab in our DFT code, 3 runs (96 to 196 atoms): 37 to 691 s each on 16 vCPUs (AMD EPYC).", "r²SCAN+rVV10 single point of a slab in our DFT code, 3 runs (96 to 196 atoms): 68 to 342 s each on 16 vCPUs (AMD EPYC, Intel Xeon)."]}